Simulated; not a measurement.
{"reaction": "Sn(CH3)4 + PH3 → Sn(CH3)3(PH2) + CH4", "what": "Protolysis in the gas: the PH2 of PH3 takes the place of CH3 on Sn, and that leaves with its H.", "about": "One reaction of two uncharged molecules in the gas. The first is a precursor for atomic layer or chemical vapour deposition, a fragment of one or the product of its earlier exchanges, and the other a co-reactant, etchant, by-product or radical that it may meet. Such reactions run where doses overlap, and are only analogues of those on a surface. The reaction was listed by rule, so the same pair may react faster in another way, and its molecules may never have been made. Each is taken as a monomer, though some, such as BH3 and many of Al's, dimerise. Formulas show which atoms are joined, and no multiple bonds.", "method": {"program": "PySCF 2.15.1, in Gaussian basis sets with density fitting. Elements beyond Kr have scalar-relativistic core potentials, and lighter ones no relativity.", "search": "The learned potential OrbMol-v2 searched each molecule's shapes, conformers and spins. It sought the path from random guesses with the bonds half made, and by drawing the free molecules together, and followed each saddle down on both sides. Isomers of one complex are taken to interconvert freely.", "structures": "The lowest few forms of each molecule and the lowest path's saddles were relaxed in ωB97X-D3(BJ), in def2-TZVP with def2-SVP on C and H. So were that path's intermediates, and the reactants' complex and the deepest one where the potential binds them by over 34 kJ/mol, in one whole spin. That functional also gave the harmonic vibrations (by finite differences), the dipoles, the Mayer bond orders and the Hirshfeld charges, whose free atoms are spherical, spin-restricted Hartree–Fock ones.", "energies": "Single points on those structures in def2-TZVPD, with no counterpoise correction. ωB97M-V is the main method, and each molecule has the spin that is lowest in it. Open shells are unrestricted, and so is a singlet saddle, pair's complex or molecule with a partly filled d shell, where ωB97X-D3(BJ) finds that lower. Those states were tested for stability only in that functional, from which the others start. The d⁰ molecules of Cr, Ru and Os were tested too, unless a doubt says otherwise, but are taken as open shells only where all four functionals prefer that by 8 kJ/mol or more, since exact exchange favours it. Other singlet molecules are restricted and untested. r²SCAN has no exact exchange, and usually puts barriers too low. Spin–orbit coupling is left out, but for the levels of free O, OH and halogen atoms, which are from separate first-order PBE0 runs in our DFT code.", "CCSD(T)": "On restricted Hartree–Fock orbitals with a frozen core, in def2-TZVPP, plus MP2's change on going to def2-QZVPP. It isn't extrapolated to a complete basis. Transition metals' outer s and p shells, and the d shells of Ga to Br and In to I, are correlated in these valence bases with no counterpoise correction, which overbinds their saddles and complexes (by up to 26 kJ/mol, or 39%, in a few tests in MP2).", "thermal_terms": "Ideal gases at 1 bar, of rigid rotors with unscaled harmonic vibrations, each in one conformer. The entropy of modes under about 100 cm⁻¹ is damped by Grimme's formula. All the methods share these terms.", "rates": "Transition-state theory from the free reactants over each saddle, with Eckart's tunnelling. That is in series with their meeting, as hard spheres 5 Å across, and with the products' parting, by detailed balance with such a meeting (or for a single product, with its falling apart at kT/h). They're forward rates, in the limit of high pressure, with any complex in a steady state. An error of 10 kJ/mol changes one eightfold at 300 °C. The shared entropies' error can be tenfold too, and isn't in the spread."}, "known_errors": ["Against measurements on small molecules, ωB97M-V missed three of our five marks. Its reaction enthalpies are off by 7 kJ/mol on average (8%) in 27 cases with no transition metal, which passed, and by 20 (24%) in 14 with one, which missed. Its 16 rates of abstraction are off threefold on average, which passed. Its 12 other rates are off twentyfold, and their changes between like cases by 106%, which missed. The worst are its only two of transition metals: Ti(NMe2)4 with NH3 is ten million times too slow, for no known reason, and Fe(CO)4 with H2, which changes spin, 20,000 times too fast. Its 20 activation energies are off by 7 kJ/mol (42%), which missed. In that order CCSD(T), which lacks that Ti case, is off by 6%, 16%, elevenfold, eightfold and 21%. Four more cases have no calculated rate. Nearly all the rates are of silanes and germanes, and none is of Mo, W, Ru, Rh or Ir, nor of an exchange between centres, a silylation, an addition to an oxo or a transfer of O.", "In 47 random cases with a rate, most of them small, a separate search from other random starts gave one over ten times higher in 1 (2%), by 300,000 times, and over ten times lower in 2.", "DFT refines only the potential's lowest saddle for a stage, unless that fails. "], "molecules": {"Sn(CH3)4": {"spin": "singlet", "reacting_bonds": ["Sn–C 2.14 Å, order 1.02"], "charges_e": ["Sn +0.52"], "dipole_D": 0.0, "symmetry_number": 12}, "PH3": {"spin": "singlet", "reacting_bonds": ["H–P 1.42 Å, order 0.98"], "dipole_D": 0.72, "symmetry_number": 3}, "Sn(CH3)3(PH2)": {"spin": "singlet", "reacting_bonds": ["Sn–P 2.49 Å, order 0.96"], "charges_e": ["Sn +0.46"], "dipole_D": 1.58, "symmetry_number": 1}, "CH4": {"spin": "singlet", "reacting_bonds": ["H–C 1.10 Å, order 1.00"], "dipole_D": 0.0, "symmetry_number": 12}}, "reaction_enthalpy_at_298_K_kJ_mol": {"ωB97M-V": -55.9, "PW6B95-D3(BJ)": -63.1, "PBE0-D3(BJ)": -64.2, "r²SCAN-D4": -63.5, "CCSD(T)": -54.9, "range": "9.3 kJ/mol, 15% of their mean size", "signs": "agree"}, "of_which_zero_point_kJ_mol": 6.1, "reaction_entropy_at_298_K_J_mol_K": 8.5, "ωB97M-V_reaction_free_energy_at_1_bar_kJ_mol": {"100 °C": -58.9, "200 °C": -59.5, "300 °C": -60.0, "400 °C": -60.5}, "paths": [{"whole_spin": "singlet", "tries": 128, "path": "The lowest found. A lower one may exist.", "stages": [{"saddle_between": "the reactants' complex and the products' complex, by descents on the potential, whose saddle is like this one", "imaginary_mode_cm-1": "1445i", "enthalpy_over_the_free_reactants_at_298_K_kJ_mol": {"ωB97M-V": 232.0, "PW6B95-D3(BJ)": 221.7, "PBE0-D3(BJ)": 207.5, "r²SCAN-D4": 203.2, "CCSD(T)": 231.9, "range": "28.8 kJ/mol, 13% of their mean size", "signs": "agree"}, "of_which_zero_point_kJ_mol": -2.3, "entropy_at_298_K_J_mol_K": -135.2, "parting": ["Sn–C 2.40 Å, order 0.52", "H–P 1.93 Å, order 0.42"], "forming": ["Sn–P 2.99 Å, order 0.33", "H–C 1.35 Å, order 0.43"], "other_bonds_between_the_two": ["Sn–H 2.02 Å, order 0.17"], "charge_on_the_first_reactants_atoms_e": 0.27, "structure_Å": "Sn 0.00 0.00 0.00; C -0.48 1.94 -0.80; H -0.74 1.89 -1.86; H 0.40 2.60 -0.69; H -1.32 2.40 -0.25; C -2.21 -0.70 -0.59; H -2.87 -1.58 -0.55; H -2.11 -0.42 -1.65; H -2.71 0.11 -0.03; C 0.18 0.23 2.10; H 0.99 -0.41 2.48; H 0.36 1.28 2.36; H -0.76 -0.10 2.56; C 1.43 -0.86 -1.30; H 0.91 -1.55 -1.98; H 1.92 -0.08 -1.90; H 2.17 -1.42 -0.73; P -0.21 -2.86 0.83; H -0.65 -3.69 -0.24; H -1.33 -1.52 0.00; H -1.35 -3.11 1.64"}]}], "rates": {"°C": [100, 200, 300, 400], "log10_rate_constant_cm3_per_molecule_and_s": {"ωB97M-V": [-45.1, -38.4, -33.9, -30.7], "PW6B95-D3(BJ)": [-43.7, -37.3, -33.0, -29.9], "PBE0-D3(BJ)": [-41.7, -35.7, -31.7, -28.8], "r²SCAN-D4": [-41.1, -35.2, -31.3, -28.4], "CCSD(T)": [-45.1, -38.4, -33.9, -30.7], "range": [4.0, 3.2, 2.6, 2.3]}, "ωB97M-V_log10_chance_per_collision": [-35.8, -29.1, -24.6, -21.4], "ωB97M-V_limited_at_300_°C_by": "a saddle", "ωB97M-V_tunnelling_factor_at_the_highest_saddle": [6.4, 2.6, 1.9, 1.5]}, "run_times": ["search over shapes, conformers and spins, with the learned potential OrbMol-v2, 4 runs (4 to 17 atoms): 9 to 50 s each on 4 vCPUs (AMD EPYC, Intel Xeon).", "ωB97X-D3(BJ) relaxations and vibrations, and single points in four functionals, in PySCF, 2 runs (16 to 17 atoms): 384 to 439 s each on 8 vCPUs (AMD EPYC, Intel Xeon).", "ωB97X-D3(BJ) relaxations and vibrations, and single points in four functionals, in PySCF, 2 runs (4 to 5 atoms): 15 to 21 s each on 4 vCPUs (AMD EPYC).", "search for a reaction's path, with the learned potential OrbMol-v2, 2 runs (21 atoms): 441 to 442 s each on 16 vCPUs (Intel Xeon).", "ωB97X-D3(BJ) saddle search and vibrations, and single points in four functionals, in PySCF (21 atoms): 1,331 s on 8 vCPUs (AMD EPYC).", "CCSD(T) in a triple-zeta basis, and MP2 in that and a quadruple-zeta one, in PySCF (21 atoms): 5,452 s on 32 vCPUs (AMD EPYC).", "CCSD(T) in a triple-zeta basis, and MP2 in that and a quadruple-zeta one, in PySCF, 2 runs (16 to 17 atoms): 1,463 to 1,499 s each on 16 vCPUs (AMD EPYC).", "CCSD(T) in a triple-zeta basis, and MP2 in that and a quadruple-zeta one, in PySCF, 2 runs (4 to 5 atoms): 7 s each on 4 vCPUs (AMD EPYC)."]}